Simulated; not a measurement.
{"series": "Reactions of Rh(MeCp) in the gas: oxidative addition", "what_changes": "the other molecule", "about": "These values are gathered from the members' own records, and the series may have further members that aren't given here. A pair of members is compared in the methods that have both. The methods disagree on it if two put it in opposite orders, each by more than any stated margin, and it's otherwise too close to tell if one is within that margin. Signs are counted likewise. A percentage is null where the mean size is within the margin. Agreement between methods doesn't show that they're right.", "quantities": [{"quantity": "the reaction's enthalpy at 298 K, in kJ/mol", "methods_and_checks": ["Single points in def2-TZVPD in PySCF, on ωB97X-D3(BJ) structures (or in a few cases ωB97X-V's) that the learned potential OrbMol-v2 proposed, with harmonic thermal terms. Each is one reaction of free molecules in the gas, which was listed by rule, and the pair may react faster in another way. Against measurements on small molecules, ωB97M-V missed three of our five marks. Its reaction enthalpies are off by 7 kJ/mol on average (8%) in 27 cases with no transition metal, which passed, and by 20 (24%) in 14 with one, which missed. Its 16 rates of abstraction are off threefold on average, which passed. Its 12 other rates are off twentyfold, and their changes between like cases by 106%, which missed. The worst are its only two of transition metals: Ti(NMe2)4 with NH3 is ten million times too slow, for no known reason, and Fe(CO)4 with H2, which changes spin, 20,000 times too fast. Its 20 activation energies are off by 7 kJ/mol (42%), which missed. In that order CCSD(T), which lacks that Ti case, is off by 6%, 16%, elevenfold, eightfold and 21%. Four more cases have no calculated rate. Nearly all the rates are of silanes and germanes, and none is of Mo, W, Ru, Rh or Ir, nor of an exchange between centres, a silylation, an addition to an oxo or a transfer of O."], "members": [{"member": "Rh(MeCp) + CH3CH2I → Rh(C2H5)(MeCp)I (MeCp is methylcyclopentadienyl, C6H7) (Rh(MeCp) as a triplet)", "note": "Its own record has doubts.", "ωB97M-V": -252.2, "PW6B95-D3(BJ)": -260.1, "PBE0-D3(BJ)": -267.2, "r²SCAN-D4": -301.7}, {"member": "Rh(MeCp) + CH3OH → RhH(CH3O)(MeCp) (MeCp is methylcyclopentadienyl, C6H7) (Rh(MeCp) as a triplet)", "note": "Its own record has doubts.", "ωB97M-V": -97.9, "PW6B95-D3(BJ)": -105.5, "PBE0-D3(BJ)": -112.1, "r²SCAN-D4": -169.1}, {"member": "Rh(MeCp) + CH4 → RhH(MeCp)(CH3) (MeCp is methylcyclopentadienyl, C6H7) (Rh(MeCp) as a triplet)", "note": "Its own record has doubts.", "ωB97M-V": -51.2, "PW6B95-D3(BJ)": -50.1, "PBE0-D3(BJ)": -62.6, "r²SCAN-D4": -99.5}, {"member": "Rh(MeCp) + Cl2 → Rh(MeCp)Cl2 (MeCp is methylcyclopentadienyl, C6H7) (Rh(MeCp) as a triplet)", "note": "Its own record has doubts.", "ωB97M-V": -429.3, "PW6B95-D3(BJ)": -442.3, "PBE0-D3(BJ)": -450.5, "r²SCAN-D4": -503.4}, {"member": "Rh(MeCp) + GeH4 → RhH(GeH3)(MeCp) (MeCp is methylcyclopentadienyl, C6H7) (Rh(MeCp) as a triplet)", "note": "Its own record has doubts. ", "ωB97M-V": -161.9, "PW6B95-D3(BJ)": -164.4, "PBE0-D3(BJ)": -175.6, "r²SCAN-D4": -205.7}, {"member": "Rh(MeCp) + H2 → RhH2(MeCp) (MeCp is methylcyclopentadienyl, C6H7) (Rh(MeCp) as a triplet)", "note": "Its own record has doubts.", "ωB97M-V": -114.7, "PW6B95-D3(BJ)": -110.5, "PBE0-D3(BJ)": -123.5, "r²SCAN-D4": -153.9}, {"member": "Rh(MeCp) + H2O → RhH(MeCp)(OH) (MeCp is methylcyclopentadienyl, C6H7) (Rh(MeCp) as a triplet)", "note": "Its own record has doubts.", "ωB97M-V": -97.8, "PW6B95-D3(BJ)": -103.9, "PBE0-D3(BJ)": -110.1, "r²SCAN-D4": -164.4}, {"member": "Rh(MeCp) + HBr → RhH(MeCp)Br (MeCp is methylcyclopentadienyl, C6H7) (Rh(MeCp) as a triplet)", "note": "Its own record has doubts.", "ωB97M-V": -206.8, "PW6B95-D3(BJ)": -215.2, "PBE0-D3(BJ)": -223.4, "r²SCAN-D4": -264.0}, {"member": "Rh(MeCp) + HCl → RhH(MeCp)Cl (MeCp is methylcyclopentadienyl, C6H7) (Rh(MeCp) as a triplet)", "note": "Its own record has doubts.", "ωB97M-V": -184.7, "PW6B95-D3(BJ)": -192.3, "PBE0-D3(BJ)": -199.8, "r²SCAN-D4": -243.5}, {"member": "Rh(MeCp) + HF → RhH(MeCp)F (MeCp is methylcyclopentadienyl, C6H7) (Rh(MeCp) as a triplet)", "note": "Its own record has doubts.", "ωB97M-V": -107.5, "PW6B95-D3(BJ)": -112.6, "PBE0-D3(BJ)": -115.7, "r²SCAN-D4": -171.1}, {"member": "Rh(MeCp) + HI → RhH(MeCp)I (MeCp is methylcyclopentadienyl, C6H7) (Rh(MeCp) as a triplet)", "note": "Its own record has doubts.", "ωB97M-V": -221.9, "PW6B95-D3(BJ)": -232.3, "PBE0-D3(BJ)": -241.6, "r²SCAN-D4": -279.3}, {"member": "Rh(MeCp) + N2H4 → Rh(MeCp)(NH2)2 (MeCp is methylcyclopentadienyl, C6H7) (Rh(MeCp) as a triplet)", "note": "Its own record has doubts.", "ωB97M-V": -233.8, "PW6B95-D3(BJ)": -247.0, "PBE0-D3(BJ)": -253.3, "r²SCAN-D4": -318.2}, {"member": "Rh(MeCp) + NH3 → RhH(MeCp)(NH2) (MeCp is methylcyclopentadienyl, C6H7) (Rh(MeCp) as a triplet)", "note": "Its own record has doubts.", "ωB97M-V": -109.2, "PW6B95-D3(BJ)": -115.7, "PBE0-D3(BJ)": -125.3, "r²SCAN-D4": -173.4}, {"member": "Rh(MeCp) + PH3 → RhH(MeCp)(PH2) (MeCp is methylcyclopentadienyl, C6H7) (Rh(MeCp) as a triplet)", "note": "Its own record has doubts.", "ωB97M-V": -165.2, "PW6B95-D3(BJ)": -179.3, "PBE0-D3(BJ)": -194.3, "r²SCAN-D4": -238.7}, {"member": "Rh(MeCp) + Si2H6 → Rh(MeCp)(SiH3)2 (MeCp is methylcyclopentadienyl, C6H7) (Rh(MeCp) as a triplet)", "note": "Its own record has doubts.", "ωB97M-V": -215.6, "PW6B95-D3(BJ)": -216.7, "PBE0-D3(BJ)": -223.5, "r²SCAN-D4": -255.0}, {"member": "Rh(MeCp) + SiH2Cl2 → Rh(SiH2Cl)(MeCp)Cl (MeCp is methylcyclopentadienyl, C6H7) (Rh(MeCp) as a triplet)", "note": "Its own record has doubts.", "ωB97M-V": -162.5, "PW6B95-D3(BJ)": -173.8, "PBE0-D3(BJ)": -183.2, "r²SCAN-D4": -217.8}, {"member": "Rh(MeCp) + SiH2Cl2 → RhH(SiHCl2)(MeCp) (MeCp is methylcyclopentadienyl, C6H7) (Rh(MeCp) as a triplet)", "note": "Its own record has doubts.", "ωB97M-V": -209.8, "PW6B95-D3(BJ)": -214.6, "PBE0-D3(BJ)": -224.6, "r²SCAN-D4": -257.6}, {"member": "Rh(MeCp) + SiH4 → RhH(MeCp)(SiH3) (MeCp is methylcyclopentadienyl, C6H7) (Rh(MeCp) as a triplet)", "note": "Its own record has doubts. ", "ωB97M-V": -160.7, "PW6B95-D3(BJ)": -162.0, "PBE0-D3(BJ)": -175.2, "r²SCAN-D4": -205.2}, {"member": "Rh(MeCp) + SiHCl3 → RhH(SiCl3)(MeCp) (MeCp is methylcyclopentadienyl, C6H7) (Rh(MeCp) as a triplet)", "note": "Its own record has doubts.", "ωB97M-V": -211.2, "PW6B95-D3(BJ)": -216.9, "PBE0-D3(BJ)": -226.4, "r²SCAN-D4": -259.1}], "agreement": {"margin": 4.0, "all methods": {"on_each_member's_sign": {"agree": 19, "disagree": 0}, "on_each_pair's_order": {"agree": 152, "disagree": 8, "too_close_to_tell": 11}}, "PW6B95-D3(BJ) against ωB97M-V": {"on_each_member's_sign": {"agree": 19, "disagree": 0}, "on_each_pair's_order": {"agree": 156, "disagree": 1, "too_close_to_tell": 14}, "mean_difference": -6.38, "mean_absolute_difference_as_percent_of_the_mean_size": 3.9, "mean_absolute_difference_in_changes_between_members_as_percent_of_their_mean_size": 6.6}, "PBE0-D3(BJ) against ωB97M-V": {"on_each_member's_sign": {"agree": 19, "disagree": 0}, "on_each_pair's_order": {"agree": 156, "disagree": 0, "too_close_to_tell": 15}, "mean_difference": -15.5, "mean_absolute_difference_as_percent_of_the_mean_size": 8.7, "mean_absolute_difference_in_changes_between_members_as_percent_of_their_mean_size": 6.5}, "r²SCAN-D4 against ωB97M-V": {"on_each_member's_sign": {"agree": 19, "disagree": 0}, "on_each_pair's_order": {"agree": 152, "disagree": 8, "too_close_to_tell": 11}, "mean_difference": -57.2, "mean_absolute_difference_as_percent_of_the_mean_size": 32.0, "mean_absolute_difference_in_changes_between_members_as_percent_of_their_mean_size": 17.2}}}, {"quantity": "the enthalpy of the fastest path's highest saddle over the free reactants at 298 K, in kJ/mol", "methods_and_checks": ["Single points in def2-TZVPD in PySCF, on ωB97X-D3(BJ) structures (or in a few cases ωB97X-V's) that the learned potential OrbMol-v2 proposed, with harmonic thermal terms. Each is one reaction of free molecules in the gas, which was listed by rule, and the pair may react faster in another way. Against measurements on small molecules, ωB97M-V missed three of our five marks. Its reaction enthalpies are off by 7 kJ/mol on average (8%) in 27 cases with no transition metal, which passed, and by 20 (24%) in 14 with one, which missed. Its 16 rates of abstraction are off threefold on average, which passed. Its 12 other rates are off twentyfold, and their changes between like cases by 106%, which missed. The worst are its only two of transition metals: Ti(NMe2)4 with NH3 is ten million times too slow, for no known reason, and Fe(CO)4 with H2, which changes spin, 20,000 times too fast. Its 20 activation energies are off by 7 kJ/mol (42%), which missed. In that order CCSD(T), which lacks that Ti case, is off by 6%, 16%, elevenfold, eightfold and 21%. Four more cases have no calculated rate. Nearly all the rates are of silanes and germanes, and none is of Mo, W, Ru, Rh or Ir, nor of an exchange between centres, a silylation, an addition to an oxo or a transfer of O."], "members": [{"member": "Rh(MeCp) + CH3OH → RhH(CH3O)(MeCp) (MeCp is methylcyclopentadienyl, C6H7) (Rh(MeCp) as a triplet)", "note": "Its own record has doubts.", "ωB97M-V": 10.9, "PW6B95-D3(BJ)": 3.5, "PBE0-D3(BJ)": -3.5, "r²SCAN-D4": -47.9}, {"member": "Rh(MeCp) + CH4 → RhH(MeCp)(CH3) (MeCp is methylcyclopentadienyl, C6H7) (Rh(MeCp) as a triplet)", "note": "Its own record has doubts.", "ωB97M-V": 8.1, "PW6B95-D3(BJ)": 9.2, "PBE0-D3(BJ)": -1.8, "r²SCAN-D4": -24.4}, {"member": "Rh(MeCp) + H2O → RhH(MeCp)(OH) (MeCp is methylcyclopentadienyl, C6H7) (Rh(MeCp) as a triplet)", "note": "Its own record has doubts.", "ωB97M-V": 31.2, "PW6B95-D3(BJ)": 26.1, "PBE0-D3(BJ)": 19.3, "r²SCAN-D4": -21.6}, {"member": "Rh(MeCp) + HF → RhH(MeCp)F (MeCp is methylcyclopentadienyl, C6H7) (Rh(MeCp) as a triplet)", "note": "Its own record has doubts.", "ωB97M-V": 20.5, "PW6B95-D3(BJ)": 16.4, "PBE0-D3(BJ)": 12.7, "r²SCAN-D4": -28.8}, {"member": "Rh(MeCp) + NH3 → RhH(MeCp)(NH2) (MeCp is methylcyclopentadienyl, C6H7) (Rh(MeCp) as a triplet)", "note": "Its own record has doubts.", "ωB97M-V": 23.8, "PW6B95-D3(BJ)": 16.9, "PBE0-D3(BJ)": 3.4, "r²SCAN-D4": -35.4}], "agreement": {"margin": 4.0, "all methods": {"on_each_member's_sign": {"agree": 0, "disagree": 5}, "on_each_pair's_order": {"agree": 5, "disagree": 2, "too_close_to_tell": 3}}, "PW6B95-D3(BJ) against ωB97M-V": {"on_each_member's_sign": {"agree": 4, "disagree": 0, "too_close_to_tell": 1}, "on_each_pair's_order": {"agree": 8, "disagree": 0, "too_close_to_tell": 2}, "mean_difference": -4.48, "mean_absolute_difference_as_percent_of_the_mean_size": 26.0, "mean_absolute_difference_in_changes_between_members_as_percent_of_their_mean_size": 33.5}, "PBE0-D3(BJ) against ωB97M-V": {"on_each_member's_sign": {"agree": 2, "disagree": 0, "too_close_to_tell": 3}, "on_each_pair's_order": {"agree": 8, "disagree": 0, "too_close_to_tell": 2}, "mean_difference": -12.9, "mean_absolute_difference_as_percent_of_the_mean_size": 68.1, "mean_absolute_difference_in_changes_between_members_as_percent_of_their_mean_size": 50.3}, "r²SCAN-D4 against ωB97M-V": {"on_each_member's_sign": {"agree": 0, "disagree": 5}, "on_each_pair's_order": {"agree": 5, "disagree": 2, "too_close_to_tell": 3}, "mean_difference": -50.5, "mean_absolute_difference_as_percent_of_the_mean_size": 267.3, "mean_absolute_difference_in_changes_between_members_as_percent_of_their_mean_size": 106.4}}}]}